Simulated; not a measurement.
{"series": "Selective deposition: SiH₃(NiPr₂) [(diisopropylamino)silane] on a layer of each inhibitor on bare W(110)", "what_changes": "the inhibitor", "about": "These values are gathered from the members' own records, and the series may have further members that aren't given here. A pair of members is compared in the methods that have both. The methods disagree on it if two put it in opposite orders, each by more than any stated margin, and it's otherwise too close to tell if one is within that margin. Signs are counted likewise. A percentage is null where the mean size is within the margin. Agreement between methods doesn't show that they're right.", "quantities": [{"quantity": "the whole precursor's adsorption energy on the full layer, in eV", "methods_and_checks": ["Plane-wave PAW DFT on slabs in the DFT code. Learned potentials proposed the structures, r²SCAN+rVV10 converged them, and any other method is a single point on those. Energies have no zero-point terms. Each member has the fastest of its searched reactions, by transition-state theory at 250 °C and 10 Pa, so the sort can change along the series. A product can fall back until its by-product leaves, or until a further step uses it up, which is assumed to take a second. An H atom that splits off an arriving molecule on a metal is assumed not to return. The layer is one packing in a small periodic cell, on an ideal slab, and a missing molecule repeats in every cell. A real layer has a range of gaps, and boundaries and dirt, and can spread aside to make room. A co-reactant can also change it, as by hydrolysing a silane's remaining ligands. So these numbers don't say whether a real film grows. No barrier in a layer has been checked against a measurement. Forty cases on layers were searched again, from another seed and with twice the effort. In r²SCAN+rVV10, 76 bound states moved by 0.06 eV on average (5% of the binding), and three were lower by 0.2 to 0.9 eV. 126 reactions' tops moved by 0.15 eV (13% of their mean distance from the gas's level): 12 were lower by 0.2 to 1.3 eV, and 14 higher by 0.2 to 1.0. So the fastest rate at 250 °C moved over a hundredfold on 17 of 75 faces. Both searches share their potentials and their rules for sites, and can miss the same path. These are calculated steps on ideal slabs, and no forecast of whether or where a film grows, even where the methods agree. A rule that we built on such steps called 22 of 50 published cases of selective deposition rightly (44%), where always saying “no selectivity” gets 25."], "members": [{"member": "BuSH [butanethiol]", "r²SCAN+rVV10": -0.37, "rev-vdW-DF2": -0.35, "optB88-vdW": -0.53}, {"member": "SiMe₃(NMe₂) [(dimethylamino)trimethylsilane]", "r²SCAN+rVV10": -1.32, "rev-vdW-DF2": -0.93, "optB88-vdW": -1.03}, {"member": "aniline", "r²SCAN+rVV10": -1.81, "rev-vdW-DF2": -1.5, "optB88-vdW": -1.53}], "agreement": {"margin": 0.1, "all methods": {"on_each_member's_sign": {"agree": 3, "disagree": 0}, "on_each_pair's_order": {"agree": 3, "disagree": 0}}, "rev-vdW-DF2 against r²SCAN+rVV10": {"on_each_member's_sign": {"agree": 3, "disagree": 0}, "on_each_pair's_order": {"agree": 3, "disagree": 0}, "mean_difference": 0.24, "mean_absolute_difference_as_percent_of_the_mean_size": 20.6, "mean_absolute_difference_in_changes_between_members_as_percent_of_their_mean_size": 25.7}, "optB88-vdW against r²SCAN+rVV10": {"on_each_member's_sign": {"agree": 3, "disagree": 0}, "on_each_pair's_order": {"agree": 3, "disagree": 0}, "mean_difference": 0.137, "mean_absolute_difference_as_percent_of_the_mean_size": 20.9, "mean_absolute_difference_in_changes_between_members_as_percent_of_their_mean_size": 31.3}}}, {"quantity": "the energy of the fastest reaction's top on the full layer, from the reactants, in eV", "methods_and_checks": ["Plane-wave PAW DFT on slabs in the DFT code. Learned potentials proposed the structures, r²SCAN+rVV10 converged them, and any other method is a single point on those. Energies have no zero-point terms. Each member has the fastest of its searched reactions, by transition-state theory at 250 °C and 10 Pa, so the sort can change along the series. A product can fall back until its by-product leaves, or until a further step uses it up, which is assumed to take a second. An H atom that splits off an arriving molecule on a metal is assumed not to return. The layer is one packing in a small periodic cell, on an ideal slab, and a missing molecule repeats in every cell. A real layer has a range of gaps, and boundaries and dirt, and can spread aside to make room. A co-reactant can also change it, as by hydrolysing a silane's remaining ligands. So these numbers don't say whether a real film grows. No barrier in a layer has been checked against a measurement. Forty cases on layers were searched again, from another seed and with twice the effort. In r²SCAN+rVV10, 76 bound states moved by 0.06 eV on average (5% of the binding), and three were lower by 0.2 to 0.9 eV. 126 reactions' tops moved by 0.15 eV (13% of their mean distance from the gas's level): 12 were lower by 0.2 to 1.3 eV, and 14 higher by 0.2 to 1.0. So the fastest rate at 250 °C moved over a hundredfold on 17 of 75 faces. Both searches share their potentials and their rules for sites, and can miss the same path. These are calculated steps on ideal slabs, and no forecast of whether or where a film grows, even where the methods agree. A rule that we built on such steps called 22 of 50 published cases of selective deposition rightly (44%), where always saying “no selectivity” gets 25."], "members": [{"member": "BuSH [butanethiol]", "note": "SiH₃(NiPr₂) → SiH₂(NiPr₂)* + H*. Its top is a constrained structure, and no saddle.", "r²SCAN+rVV10": 5.3, "rev-vdW-DF2": 5.62, "optB88-vdW": 5.48}, {"member": "SiMe₃(NMe₂) [(dimethylamino)trimethylsilane]", "note": "SiH₃(NiPr₂) → SiH₂(NiPr₂)* + H*, where the product has changes beyond this equation (1 more H parted from the Si). Somewhere on its path inhibitors have moved across the face, with no barrier calculated for that. Somewhere on its path other bonds changed too, or an inhibitor was pushed up.", "r²SCAN+rVV10": -1.9, "rev-vdW-DF2": -1.45, "optB88-vdW": -1.49}, {"member": "aniline", "note": "SiH₃(NiPr₂) → SiH₂(NiPr₂)* + H*.", "r²SCAN+rVV10": -1.68, "rev-vdW-DF2": -1.21, "optB88-vdW": -1.07}], "agreement": {"margin": 0.1, "all methods": {"on_each_member's_sign": {"agree": 3, "disagree": 0}, "on_each_pair's_order": {"agree": 3, "disagree": 0}}, "rev-vdW-DF2 against r²SCAN+rVV10": {"on_each_member's_sign": {"agree": 3, "disagree": 0}, "on_each_pair's_order": {"agree": 3, "disagree": 0}, "mean_difference": 0.413, "mean_absolute_difference_as_percent_of_the_mean_size": 14.0, "mean_absolute_difference_in_changes_between_members_as_percent_of_their_mean_size": 2.1}, "optB88-vdW against r²SCAN+rVV10": {"on_each_member's_sign": {"agree": 3, "disagree": 0}, "on_each_pair's_order": {"agree": 3, "disagree": 0}, "mean_difference": 0.4, "mean_absolute_difference_as_percent_of_the_mean_size": 13.5, "mean_absolute_difference_in_changes_between_members_as_percent_of_their_mean_size": 6.0}}}, {"quantity": "the whole precursor's adsorption energy on the layer with one molecule missing, in eV", "methods_and_checks": ["Plane-wave PAW DFT on slabs in the DFT code. Learned potentials proposed the structures, r²SCAN+rVV10 converged them, and any other method is a single point on those. Energies have no zero-point terms. Each member has the fastest of its searched reactions, by transition-state theory at 250 °C and 10 Pa, so the sort can change along the series. A product can fall back until its by-product leaves, or until a further step uses it up, which is assumed to take a second. An H atom that splits off an arriving molecule on a metal is assumed not to return. The layer is one packing in a small periodic cell, on an ideal slab, and a missing molecule repeats in every cell. A real layer has a range of gaps, and boundaries and dirt, and can spread aside to make room. A co-reactant can also change it, as by hydrolysing a silane's remaining ligands. So these numbers don't say whether a real film grows. No barrier in a layer has been checked against a measurement. Forty cases on layers were searched again, from another seed and with twice the effort. In r²SCAN+rVV10, 76 bound states moved by 0.06 eV on average (5% of the binding), and three were lower by 0.2 to 0.9 eV. 126 reactions' tops moved by 0.15 eV (13% of their mean distance from the gas's level): 12 were lower by 0.2 to 1.3 eV, and 14 higher by 0.2 to 1.0. So the fastest rate at 250 °C moved over a hundredfold on 17 of 75 faces. Both searches share their potentials and their rules for sites, and can miss the same path. These are calculated steps on ideal slabs, and no forecast of whether or where a film grows, even where the methods agree. A rule that we built on such steps called 22 of 50 published cases of selective deposition rightly (44%), where always saying “no selectivity” gets 25."], "members": [{"member": "BuSH [butanethiol]", "r²SCAN+rVV10": -0.49, "rev-vdW-DF2": -0.46, "optB88-vdW": -0.69}, {"member": "SiMe₃(NMe₂) [(dimethylamino)trimethylsilane]", "r²SCAN+rVV10": -3.63, "rev-vdW-DF2": -3.14, "optB88-vdW": -3.09}, {"member": "aniline", "r²SCAN+rVV10": -3.86, "rev-vdW-DF2": -3.33, "optB88-vdW": -3.24}], "agreement": {"margin": 0.1, "all methods": {"on_each_member's_sign": {"agree": 3, "disagree": 0}, "on_each_pair's_order": {"agree": 3, "disagree": 0}}, "rev-vdW-DF2 against r²SCAN+rVV10": {"on_each_member's_sign": {"agree": 3, "disagree": 0}, "on_each_pair's_order": {"agree": 3, "disagree": 0}, "mean_difference": 0.35, "mean_absolute_difference_as_percent_of_the_mean_size": 13.2, "mean_absolute_difference_in_changes_between_members_as_percent_of_their_mean_size": 14.8}, "optB88-vdW against r²SCAN+rVV10": {"on_each_member's_sign": {"agree": 3, "disagree": 0}, "on_each_pair's_order": {"agree": 3, "disagree": 0}, "mean_difference": 0.32, "mean_absolute_difference_as_percent_of_the_mean_size": 17.0, "mean_absolute_difference_in_changes_between_members_as_percent_of_their_mean_size": 24.3}}}, {"quantity": "the energy of the fastest reaction's top on the layer with one molecule missing, from the reactants, in eV", "methods_and_checks": ["Plane-wave PAW DFT on slabs in the DFT code. Learned potentials proposed the structures, r²SCAN+rVV10 converged them, and any other method is a single point on those. Energies have no zero-point terms. Each member has the fastest of its searched reactions, by transition-state theory at 250 °C and 10 Pa, so the sort can change along the series. A product can fall back until its by-product leaves, or until a further step uses it up, which is assumed to take a second. An H atom that splits off an arriving molecule on a metal is assumed not to return. The layer is one packing in a small periodic cell, on an ideal slab, and a missing molecule repeats in every cell. A real layer has a range of gaps, and boundaries and dirt, and can spread aside to make room. A co-reactant can also change it, as by hydrolysing a silane's remaining ligands. So these numbers don't say whether a real film grows. No barrier in a layer has been checked against a measurement. Forty cases on layers were searched again, from another seed and with twice the effort. In r²SCAN+rVV10, 76 bound states moved by 0.06 eV on average (5% of the binding), and three were lower by 0.2 to 0.9 eV. 126 reactions' tops moved by 0.15 eV (13% of their mean distance from the gas's level): 12 were lower by 0.2 to 1.3 eV, and 14 higher by 0.2 to 1.0. So the fastest rate at 250 °C moved over a hundredfold on 17 of 75 faces. Both searches share their potentials and their rules for sites, and can miss the same path. These are calculated steps on ideal slabs, and no forecast of whether or where a film grows, even where the methods agree. A rule that we built on such steps called 22 of 50 published cases of selective deposition rightly (44%), where always saying “no selectivity” gets 25."], "members": [{"member": "BuSH [butanethiol]", "note": "SiH₃(NiPr₂) → SiH₂(NiPr₂)* + H*. Its top is a constrained structure, and no saddle.", "r²SCAN+rVV10": 0.63, "rev-vdW-DF2": 0.81, "optB88-vdW": 0.43}, {"member": "SiMe₃(NMe₂) [(dimethylamino)trimethylsilane]", "note": "SiH₃(NiPr₂) → SiH₂(NiPr₂)* + H*.", "r²SCAN+rVV10": -3.6, "rev-vdW-DF2": -3.11, "optB88-vdW": -3.06}, {"member": "aniline", "note": "SiH₃(NiPr₂) → its products* (Si–H parted). It's taken to have no barrier, which DFT didn't test."}], "agreement": {"margin": 0.1, "all methods": {"on_each_member's_sign": {"agree": 2, "disagree": 0}, "on_each_pair's_order": {"agree": 1, "disagree": 0}}, "rev-vdW-DF2 against r²SCAN+rVV10": {"on_each_member's_sign": {"agree": 2, "disagree": 0}, "on_each_pair's_order": {"agree": 1, "disagree": 0}, "mean_difference": 0.335, "mean_absolute_difference_as_percent_of_the_mean_size": 15.8, "mean_absolute_difference_in_changes_between_members_as_percent_of_their_mean_size": 7.3}, "optB88-vdW against r²SCAN+rVV10": {"on_each_member's_sign": {"agree": 2, "disagree": 0}, "on_each_pair's_order": {"agree": 1, "disagree": 0}, "mean_difference": 0.17, "mean_absolute_difference_as_percent_of_the_mean_size": 17.5, "mean_absolute_difference_in_changes_between_members_as_percent_of_their_mean_size": 17.5}}}]}